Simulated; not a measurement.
{"series": "Thermal ALD on CsCl-type RuSi(110) with SiCl4 and then H2", "what_changes": "the metal's precursor", "about": "These values are gathered from the members' own records, and the series may have further members that aren't given here. A pair of members is compared in the methods that have both. The methods disagree on it if two put it in opposite orders, each by more than any stated margin, and it's otherwise too close to tell if one is within that margin. Signs are counted likewise. A percentage is null where the mean size is within the margin. Agreement between methods doesn't show that they're right.", "quantities": [{"quantity": "the lowest temperature at which the film grows, limited or not, in K"}, {"quantity": "the lowest temperature at which the precursor by itself goes on depositing its metal, or a carbide, nitride, oxide or phosphide of it, in K", "methods_and_checks": ["Our own mean-field simulations of thermal ALD on one face of the film, every 25 °C from 50 to 650 °C, with rate constants from plane-wave DFT: rev-vdW-DF2's structures and vibrations, and each functional's single points. Doses are 10 Pa of the precursor for 2 s and 100 Pa of each co-reactant for 10 s. optB88-vdW is close kin to rev-vdW-DF2, and RPBE has no dispersion, which can give a molecule a false barrier to landing. The model has only the film's own surface and buries free carbon only where a quantity says so, so it can miss the decomposition that ends a real window. It assumes that by-products never return, so that an uphill cycle can run, that a dose of Si or B limits itself, and that just one layer of a compound film can react in a cycle, and mixes freely. It also assumes that H and a co-reactant's own species don't crowd the precursor's, though in DFT's layers they do. Many windows rest on that, so a note gives rev-vdW-DF2's value with shared crowding where it differs. Each cycle has its own list of steps, whose choice can change a carbon-bearing precursor's growth hundreds of times, and decide whether there is any. A full layer can jam, since a step's products need their whole size in it, which can give a false lack of growth. Growth can be very sensitive to those sizes: making one residue 7% smaller cut one cycle's a hundredfold, and giving fragments that differ only in H their own sizes, in place of one, moved some onsets by over 200 K, in several functionals alike. Growth counts as the film's where it's near its composition, the precursor doesn't go on depositing with its residues, and no one foreign solid stays favoured, with over one atom a nm² of its foreign elements on the face, through all the doses (in unlimited growth, the precursor's) of the last cycle, or of most of the last ones where they swing. One usually is after some dose, so a real film may be impure. Growth doesn't count as self-limited where a longer dose of the precursor, or of a co-reactant with Al or Zn, was found to raise the deposit steeply, to several layers. All four functionals put every checked deposition from a halide, a carbonyl or RuO4 too far uphill, by about half of its enthalpy's mean size, so a lack of growth, or etching, may be false even where they agree. This model missed our pass mark against published processes (70% of each outcome right, and temperatures within 50 K, better than guessing their median and 75% in order). So did an earlier version, whose cases guided its changes. It ran at its own doses, on flat faces, and is fitted to no case, but wasn't built blind to any. Growth counted, self-limited or not, at any temperature that the paper tried, unless one foreign solid stayed favoured. The figures are rev-vdW-DF2's. Its new cases are too few for a pass. Of 6 processes that grew the metal, it grew it in 3, but all of those are just old cases with one more dose. In 6 that grew an oxide or a nitride, it grew no metal, but nothing else either. For 7 precursors, its temperatures of decomposition were a mean 219 K from the published ones (42% of the absolute temperature; +162 K with its sign), or 120 K (23%; +40 K) if their carbon can become graphite, against 85 K for guessing their median. Many of the published ones are only upper bounds, and one is disputed. On the old cases, which are no test of the changes, it grew the metal in 19 of the 24 that did (RPBE in 4, and rev-vdW-DF2 in 2 if every adsorbate crowds every other), and wrongly in 3 of the 11 that didn't. It was off by 78 K (16%; +58 K) in 18 lowest reported temperatures of growth, against 47 K for guessing, and by 267 K (50%; +255 K) in 8 of decomposition, or 126 K (24%; +37 K) with graphite, against 86 K. Temperatures outside 50 to 650 °C count as those ends, and without graphite 9 of the 15 precursors didn't decompose below 650 °C. Most of the processes that grew the metal burn the ligands of Ru, Rh or Ir, and none confirms the model's growth from a chloride, or of a silicide or an aluminide. The model also missed our pass mark on published processes for Co, Cu, Ni, Pt, W and four nitrides, with no silicide or aluminide among them. They were listed beforehand, but the model was then changed after runs on closely related cycles, and a few weren't calculated. In rev-vdW-DF2 it grew the metal in 13 of 15 that did (7 if every adsorbate crowds every other, and 4 in RPBE), though two of those were only a Cu precursor's own decomposition. The count stayed at 13 until more of nitrogen's steps were added, which made it 14, but that came after these results had been seen, so the gain is no test. It grew the metal in just 2 of 12 more that had been set aside as poorer tests. It grew a conducting nitride in 2 of 10 that did, and only from 450 °C. Of 28 that gave an oxide, another nitride or nothing, it wrongly grew the conductor in 11 (4 with that crowding), and nothing in 14. With O₂ or O₃ as the only co-reactant, all 12 processes of Co, Cu, Ni and W really gave oxides, but it gave the metal in 7. It was off by a mean 122 K (23% of the absolute temperature; +89 K with its sign) in 11 lowest reported temperatures of growth, most of all on the nitrides, against 79 K for guessing their median. In 11 temperatures of decomposition, many only bounds and none on Cu or Ni, it was off by 264 K (51%; +264 K), or 135 K (26%; +84 K) with graphite, against 66 K. Those figures count as 650 °C the 2 that didn't grow below that, and the 7 that didn't decompose (1 with graphite)."], "members": [{"member": "Ru(C6H6)(chd)", "note": "No temperature can be given in rev-vdW-DF2, optB88-vdW and RPBE. Any metal from the precursor by itself grows at this compound face's rates, though it would soon cover the face, so such growth may be false. The precursor's carbon has no sink in the model's main runs, so any that stays shuts the face, and limits the growth by assumption. A lack of deposition by the precursor alone, or a window's upper end, is therefore no sign that it's stable. In the other limit, if its carbon can also become graphite with no barrier, which may be too easy, the precursor alone first goes on depositing at 425 °C in rev-vdW-DF2. Only bare C atoms and chains become graphite, so any other fragments can jam the face, and delay that by over 100 K."}, {"member": "Ru(CO)5", "note": "Any metal from the precursor by itself grows at this compound face's rates, though it would soon cover the face, so such growth may be false. The precursor's carbon has no sink in the model's main runs, so any that stays shuts the face, and limits the growth by assumption. A lack of deposition by the precursor alone, or a window's upper end, is therefore no sign that it's stable. In the other limit, if its carbon can also become graphite with no barrier, which may be too easy, the precursor alone first goes on depositing at 100 °C in rev-vdW-DF2. Only bare C atoms and chains become graphite, so any other fragments can jam the face, and delay that by over 100 K.", "rev-vdW-DF2": 373.0, "r²SCAN+rVV10": 398.0, "optB88-vdW": 373.0, "RPBE": 348.0}, {"member": "Ru(EtCp)2", "note": "No temperature can be given in rev-vdW-DF2, r²SCAN+rVV10 and RPBE. Any metal from the precursor by itself grows at this compound face's rates, though it would soon cover the face, so such growth may be false. The precursor's carbon has no sink in the model's main runs, so any that stays shuts the face, and limits the growth by assumption. A lack of deposition by the precursor alone, or a window's upper end, is therefore no sign that it's stable. In the other limit, if its carbon can also become graphite with no barrier, which may be too easy, the precursor alone first goes on depositing at 400 °C in rev-vdW-DF2. Only bare C atoms and chains become graphite, so any other fragments can jam the face, and delay that by over 100 K.", "optB88-vdW": 898.0}, {"member": "Ru(Me-amd)2(CO)2", "note": "No temperature can be given in RPBE. Any metal from the precursor by itself grows at this compound face's rates, though it would soon cover the face, so such growth may be false. The precursor's carbon has no sink in the model's main runs, so any that stays shuts the face, and limits the growth by assumption. A lack of deposition by the precursor alone, or a window's upper end, is therefore no sign that it's stable. In the other limit, if its carbon can also become graphite with no barrier, which may be too easy, the precursor alone first goes on depositing at 425 °C in rev-vdW-DF2. Only bare C atoms and chains become graphite, so any other fragments can jam the face, and delay that by over 100 K. Near or below the simulated amounts of NH* and N*, DFT's layers rebuild the face or react, so their saturation is unsure, and a real face may go on reacting.", "rev-vdW-DF2": 673.0, "r²SCAN+rVV10": 723.0}, {"member": "Ru(acac)2(CO)2", "note": "No temperature can be given in rev-vdW-DF2, r²SCAN+rVV10, optB88-vdW and RPBE. The precursor's carbon has no sink in the model's main runs, so any that stays shuts the face, and limits the growth by assumption. A lack of deposition by the precursor alone, or a window's upper end, is therefore no sign that it's stable. In the other limit, if its carbon can also become graphite with no barrier, which may be too easy, the precursor alone still stops up to 650 °C in rev-vdW-DF2. Other residues, or fragments that don't reach bare C, can still shut the face, so that is no sign of stability either. Near or below the simulated amounts of O*, DFT's layers rebuild the face or react, so their saturation is unsure, and a real face may go on reacting."}, {"member": "Ru(acac)3", "note": "No temperature can be given in rev-vdW-DF2, r²SCAN+rVV10, optB88-vdW and RPBE. The precursor's carbon has no sink in the model's main runs, so any that stays shuts the face, and limits the growth by assumption. A lack of deposition by the precursor alone, or a window's upper end, is therefore no sign that it's stable. In the other limit, if its carbon can also become graphite with no barrier, which may be too easy, the precursor alone still stops up to 650 °C in rev-vdW-DF2. Other residues, or fragments that don't reach bare C, can still shut the face, so that is no sign of stability either. Near or below the simulated amounts of O*, DFT's layers rebuild the face or react, so their saturation is unsure, and a real face may go on reacting."}, {"member": "Ru(chd)(CO)3", "note": "No temperature can be given in RPBE. Any metal from the precursor by itself grows at this compound face's rates, though it would soon cover the face, so such growth may be false. The precursor's carbon has no sink in the model's main runs, so any that stays shuts the face, and limits the growth by assumption. A lack of deposition by the precursor alone, or a window's upper end, is therefore no sign that it's stable. In the other limit, if its carbon can also become graphite with no barrier, which may be too easy, the precursor alone first goes on depositing at 400 °C in rev-vdW-DF2. Only bare C atoms and chains become graphite, so any other fragments can jam the face, and delay that by over 100 K.", "rev-vdW-DF2": 673.0, "optB88-vdW": 623.0}, {"member": "Ru(dmbd)(CO)3", "note": "No temperature can be given in optB88-vdW and RPBE. Any metal from the precursor by itself grows at this compound face's rates, though it would soon cover the face, so such growth may be false. The precursor's carbon has no sink in the model's main runs, so any that stays shuts the face, and limits the growth by assumption. A lack of deposition by the precursor alone, or a window's upper end, is therefore no sign that it's stable. In the other limit, if its carbon can also become graphite with no barrier, which may be too easy, the precursor alone first goes on depositing at 375 °C in rev-vdW-DF2. Only bare C atoms and chains become graphite, so any other fragments can jam the face, and delay that by over 100 K.", "rev-vdW-DF2": 723.0}, {"member": "Ru(tmm)(CO)3", "note": "No temperature can be given in rev-vdW-DF2, r²SCAN+rVV10, optB88-vdW and RPBE. The precursor's carbon has no sink in the model's main runs, so any that stays shuts the face, and limits the growth by assumption. A lack of deposition by the precursor alone, or a window's upper end, is therefore no sign that it's stable. Only bare C atoms and chains become graphite, so any other fragments can jam the face, and delay that by over 100 K."}, {"member": "Ru3(CO)12", "note": "Any metal from the precursor by itself grows at this compound face's rates, though it would soon cover the face, so such growth may be false. The precursor's carbon has no sink in the model's main runs, so any that stays shuts the face, and limits the growth by assumption. A lack of deposition by the precursor alone, or a window's upper end, is therefore no sign that it's stable. In the other limit, if its carbon can also become graphite with no barrier, which may be too easy, the precursor alone first goes on depositing at 100 °C in rev-vdW-DF2. Only bare C atoms and chains become graphite, so any other fragments can jam the face, and delay that by over 100 K.", "rev-vdW-DF2": 373.0, "r²SCAN+rVV10": 398.0, "optB88-vdW": 373.0, "RPBE": 348.0}, {"member": "RuCl4", "note": "Any metal from the precursor by itself grows at this compound face's rates, though it would soon cover the face, so such growth may be false. RuCl3 (which is assumed to be as volatile as RuI3) leaves as fast as its vapour pressure in the model allows at 400 to 600 °C in rev-vdW-DF2; 375 to 600 °C in r²SCAN+rVV10; 425 to 625 °C in optB88-vdW. That rate is an upper bound, and the pressure can be several powers of ten off, so any etching, onset or end of growth there is unsure. Each functional takes free RuCl4 at its own lowest spin, with 0 unpaired electrons in rev-vdW-DF2, but 4 in r²SCAN+rVV10. On the face they all began from rev-vdW-DF2's spin, so one that favours another may bind it too weakly, by up to several tenths of an eV.", "rev-vdW-DF2": 548.0, "r²SCAN+rVV10": 573.0, "optB88-vdW": 548.0, "RPBE": 673.0}, {"member": "RuCp2", "note": "No temperature can be given in rev-vdW-DF2, optB88-vdW and RPBE. With shared crowding, 723 K. Any metal from the precursor by itself grows at this compound face's rates, though it would soon cover the face, so such growth may be false. The precursor's carbon has no sink in the model's main runs, so any that stays shuts the face, and limits the growth by assumption. A lack of deposition by the precursor alone, or a window's upper end, is therefore no sign that it's stable. In the other limit, if its carbon can also become graphite with no barrier, which may be too easy, the precursor alone first goes on depositing at 350 °C in rev-vdW-DF2. Only bare C atoms and chains become graphite, so any other fragments can jam the face, and delay that by over 100 K.", "r²SCAN+rVV10": 748.0}, {"member": "RuF5", "note": "None up to 923 K in rev-vdW-DF2, r²SCAN+rVV10, optB88-vdW and RPBE. Near or below the simulated amounts of F*, DFT's layers rebuild the face or react, so their saturation is unsure, and a real face may go on reacting."}, {"member": "RuH2(PF3)4", "note": "None up to 923 K in RPBE. Any metal from the precursor by itself grows at this compound face's rates, though it would soon cover the face, so such growth may be false."}, {"member": "[RuCl2(CO)3]2", "note": "Any metal from the precursor by itself grows at this compound face's rates, though it would soon cover the face, so such growth may be false. The precursor's carbon has no sink in the model's main runs, so any that stays shuts the face, and limits the growth by assumption. A lack of deposition by the precursor alone, or a window's upper end, is therefore no sign that it's stable. In the other limit, if its carbon can also become graphite with no barrier, which may be too easy, the precursor alone first goes on depositing at 300 °C in rev-vdW-DF2. Only bare C atoms and chains become graphite, so any other fragments can jam the face, and delay that by over 100 K. RuCl3 (which is assumed to be as volatile as RuI3) leaves as fast as its vapour pressure in the model allows at 400 to 525 °C in rev-vdW-DF2; 350 to 550 °C in r²SCAN+rVV10; 425 to 550 °C in optB88-vdW. That rate is an upper bound, and the pressure can be several powers of ten off, so any etching, onset or end of growth there is unsure.", "rev-vdW-DF2": 573.0, "r²SCAN+rVV10": 573.0, "optB88-vdW": 573.0, "RPBE": 523.0}]}, {"quantity": "the lowest temperature at which one dose of the precursor by itself leaves a C atom a nm² in broken ligands, in K", "methods_and_checks": ["Our own mean-field simulations of thermal ALD on one face of the film, every 25 °C from 50 to 650 °C, with rate constants from plane-wave DFT: rev-vdW-DF2's structures and vibrations, and each functional's single points. Doses are 10 Pa of the precursor for 2 s and 100 Pa of each co-reactant for 10 s. optB88-vdW is close kin to rev-vdW-DF2, and RPBE has no dispersion, which can give a molecule a false barrier to landing. The model has only the film's own surface and buries free carbon only where a quantity says so, so it can miss the decomposition that ends a real window. It assumes that by-products never return, so that an uphill cycle can run, that a dose of Si or B limits itself, and that just one layer of a compound film can react in a cycle, and mixes freely. It also assumes that H and a co-reactant's own species don't crowd the precursor's, though in DFT's layers they do. Many windows rest on that, so a note gives rev-vdW-DF2's value with shared crowding where it differs. Each cycle has its own list of steps, whose choice can change a carbon-bearing precursor's growth hundreds of times, and decide whether there is any. A full layer can jam, since a step's products need their whole size in it, which can give a false lack of growth. Growth can be very sensitive to those sizes: making one residue 7% smaller cut one cycle's a hundredfold, and giving fragments that differ only in H their own sizes, in place of one, moved some onsets by over 200 K, in several functionals alike. Growth counts as the film's where it's near its composition, the precursor doesn't go on depositing with its residues, and no one foreign solid stays favoured, with over one atom a nm² of its foreign elements on the face, through all the doses (in unlimited growth, the precursor's) of the last cycle, or of most of the last ones where they swing. One usually is after some dose, so a real film may be impure. Growth doesn't count as self-limited where a longer dose of the precursor, or of a co-reactant with Al or Zn, was found to raise the deposit steeply, to several layers. All four functionals put every checked deposition from a halide, a carbonyl or RuO4 too far uphill, by about half of its enthalpy's mean size, so a lack of growth, or etching, may be false even where they agree. This model missed our pass mark against published processes (70% of each outcome right, and temperatures within 50 K, better than guessing their median and 75% in order). So did an earlier version, whose cases guided its changes. It ran at its own doses, on flat faces, and is fitted to no case, but wasn't built blind to any. Growth counted, self-limited or not, at any temperature that the paper tried, unless one foreign solid stayed favoured. The figures are rev-vdW-DF2's. Its new cases are too few for a pass. Of 6 processes that grew the metal, it grew it in 3, but all of those are just old cases with one more dose. In 6 that grew an oxide or a nitride, it grew no metal, but nothing else either. For 7 precursors, its temperatures of decomposition were a mean 219 K from the published ones (42% of the absolute temperature; +162 K with its sign), or 120 K (23%; +40 K) if their carbon can become graphite, against 85 K for guessing their median. Many of the published ones are only upper bounds, and one is disputed. On the old cases, which are no test of the changes, it grew the metal in 19 of the 24 that did (RPBE in 4, and rev-vdW-DF2 in 2 if every adsorbate crowds every other), and wrongly in 3 of the 11 that didn't. It was off by 78 K (16%; +58 K) in 18 lowest reported temperatures of growth, against 47 K for guessing, and by 267 K (50%; +255 K) in 8 of decomposition, or 126 K (24%; +37 K) with graphite, against 86 K. Temperatures outside 50 to 650 °C count as those ends, and without graphite 9 of the 15 precursors didn't decompose below 650 °C. Most of the processes that grew the metal burn the ligands of Ru, Rh or Ir, and none confirms the model's growth from a chloride, or of a silicide or an aluminide. The model also missed our pass mark on published processes for Co, Cu, Ni, Pt, W and four nitrides, with no silicide or aluminide among them. They were listed beforehand, but the model was then changed after runs on closely related cycles, and a few weren't calculated. In rev-vdW-DF2 it grew the metal in 13 of 15 that did (7 if every adsorbate crowds every other, and 4 in RPBE), though two of those were only a Cu precursor's own decomposition. The count stayed at 13 until more of nitrogen's steps were added, which made it 14, but that came after these results had been seen, so the gain is no test. It grew the metal in just 2 of 12 more that had been set aside as poorer tests. It grew a conducting nitride in 2 of 10 that did, and only from 450 °C. Of 28 that gave an oxide, another nitride or nothing, it wrongly grew the conductor in 11 (4 with that crowding), and nothing in 14. With O₂ or O₃ as the only co-reactant, all 12 processes of Co, Cu, Ni and W really gave oxides, but it gave the metal in 7. It was off by a mean 122 K (23% of the absolute temperature; +89 K with its sign) in 11 lowest reported temperatures of growth, most of all on the nitrides, against 79 K for guessing their median. In 11 temperatures of decomposition, many only bounds and none on Cu or Ni, it was off by 264 K (51%; +264 K), or 135 K (26%; +84 K) with graphite, against 66 K. Those figures count as 650 °C the 2 that didn't grow below that, and the 7 that didn't decompose (1 with graphite)."], "members": [{"member": "Ru(C6H6)(chd)", "note": "None up to 923 K in RPBE. Perhaps lower in rev-vdW-DF2, r²SCAN+rVV10 and optB88-vdW. Any metal from the precursor by itself grows at this compound face's rates, though it would soon cover the face, so such growth may be false. The precursor's carbon has no sink in the model's main runs, so any that stays shuts the face, and limits the growth by assumption. A lack of deposition by the precursor alone, or a window's upper end, is therefore no sign that it's stable. In the other limit, if its carbon can also become graphite with no barrier, which may be too easy, the precursor alone first goes on depositing at 425 °C in rev-vdW-DF2. Only bare C atoms and chains become graphite, so any other fragments can jam the face, and delay that by over 100 K.", "rev-vdW-DF2": 323.0, "r²SCAN+rVV10": 323.0, "optB88-vdW": 323.0}, {"member": "Ru(CO)5", "note": "None up to 923 K in rev-vdW-DF2, r²SCAN+rVV10, optB88-vdW and RPBE. Any metal from the precursor by itself grows at this compound face's rates, though it would soon cover the face, so such growth may be false. The precursor's carbon has no sink in the model's main runs, so any that stays shuts the face, and limits the growth by assumption. A lack of deposition by the precursor alone, or a window's upper end, is therefore no sign that it's stable. In the other limit, if its carbon can also become graphite with no barrier, which may be too easy, the precursor alone first goes on depositing at 100 °C in rev-vdW-DF2. Only bare C atoms and chains become graphite, so any other fragments can jam the face, and delay that by over 100 K."}, {"member": "Ru(EtCp)2", "note": "None up to 923 K in RPBE. Perhaps lower in rev-vdW-DF2, r²SCAN+rVV10 and optB88-vdW. Any metal from the precursor by itself grows at this compound face's rates, though it would soon cover the face, so such growth may be false. The precursor's carbon has no sink in the model's main runs, so any that stays shuts the face, and limits the growth by assumption. A lack of deposition by the precursor alone, or a window's upper end, is therefore no sign that it's stable. In the other limit, if its carbon can also become graphite with no barrier, which may be too easy, the precursor alone first goes on depositing at 400 °C in rev-vdW-DF2. Only bare C atoms and chains become graphite, so any other fragments can jam the face, and delay that by over 100 K.", "rev-vdW-DF2": 323.0, "r²SCAN+rVV10": 323.0, "optB88-vdW": 323.0}, {"member": "Ru(Me-amd)2(CO)2", "note": "None up to 923 K in RPBE. Perhaps lower in rev-vdW-DF2. With shared crowding, 373 K. Any metal from the precursor by itself grows at this compound face's rates, though it would soon cover the face, so such growth may be false. The precursor's carbon has no sink in the model's main runs, so any that stays shuts the face, and limits the growth by assumption. A lack of deposition by the precursor alone, or a window's upper end, is therefore no sign that it's stable. In the other limit, if its carbon can also become graphite with no barrier, which may be too easy, the precursor alone first goes on depositing at 425 °C in rev-vdW-DF2. Only bare C atoms and chains become graphite, so any other fragments can jam the face, and delay that by over 100 K. Near or below the simulated amounts of NH* and N*, DFT's layers rebuild the face or react, so their saturation is unsure, and a real face may go on reacting.", "rev-vdW-DF2": 323.0, "r²SCAN+rVV10": 348.0, "optB88-vdW": 348.0}, {"member": "Ru(acac)2(CO)2", "note": "None up to 923 K in RPBE. Perhaps lower in rev-vdW-DF2, r²SCAN+rVV10 and optB88-vdW. The precursor's carbon has no sink in the model's main runs, so any that stays shuts the face, and limits the growth by assumption. A lack of deposition by the precursor alone, or a window's upper end, is therefore no sign that it's stable. In the other limit, if its carbon can also become graphite with no barrier, which may be too easy, the precursor alone still stops up to 650 °C in rev-vdW-DF2. Other residues, or fragments that don't reach bare C, can still shut the face, so that is no sign of stability either. Near or below the simulated amounts of O*, DFT's layers rebuild the face or react, so their saturation is unsure, and a real face may go on reacting.", "rev-vdW-DF2": 323.0, "r²SCAN+rVV10": 323.0, "optB88-vdW": 323.0}, {"member": "Ru(acac)3", "note": "None up to 923 K in RPBE. Perhaps lower in rev-vdW-DF2, r²SCAN+rVV10 and optB88-vdW. The precursor's carbon has no sink in the model's main runs, so any that stays shuts the face, and limits the growth by assumption. A lack of deposition by the precursor alone, or a window's upper end, is therefore no sign that it's stable. In the other limit, if its carbon can also become graphite with no barrier, which may be too easy, the precursor alone still stops up to 650 °C in rev-vdW-DF2. Other residues, or fragments that don't reach bare C, can still shut the face, so that is no sign of stability either. Near or below the simulated amounts of O*, DFT's layers rebuild the face or react, so their saturation is unsure, and a real face may go on reacting.", "rev-vdW-DF2": 323.0, "r²SCAN+rVV10": 323.0, "optB88-vdW": 323.0}, {"member": "Ru(chd)(CO)3", "note": "None up to 923 K in RPBE. With shared crowding, 373 K. Any metal from the precursor by itself grows at this compound face's rates, though it would soon cover the face, so such growth may be false. The precursor's carbon has no sink in the model's main runs, so any that stays shuts the face, and limits the growth by assumption. A lack of deposition by the precursor alone, or a window's upper end, is therefore no sign that it's stable. In the other limit, if its carbon can also become graphite with no barrier, which may be too easy, the precursor alone first goes on depositing at 400 °C in rev-vdW-DF2. Only bare C atoms and chains become graphite, so any other fragments can jam the face, and delay that by over 100 K.", "rev-vdW-DF2": 348.0, "r²SCAN+rVV10": 373.0, "optB88-vdW": 348.0}, {"member": "Ru(dmbd)(CO)3", "note": "None up to 923 K in RPBE. Any metal from the precursor by itself grows at this compound face's rates, though it would soon cover the face, so such growth may be false. The precursor's carbon has no sink in the model's main runs, so any that stays shuts the face, and limits the growth by assumption. A lack of deposition by the precursor alone, or a window's upper end, is therefore no sign that it's stable. In the other limit, if its carbon can also become graphite with no barrier, which may be too easy, the precursor alone first goes on depositing at 375 °C in rev-vdW-DF2. Only bare C atoms and chains become graphite, so any other fragments can jam the face, and delay that by over 100 K."}, {"member": "Ru(tmm)(CO)3", "note": "None up to 923 K in RPBE. The precursor's carbon has no sink in the model's main runs, so any that stays shuts the face, and limits the growth by assumption. A lack of deposition by the precursor alone, or a window's upper end, is therefore no sign that it's stable. Only bare C atoms and chains become graphite, so any other fragments can jam the face, and delay that by over 100 K."}, {"member": "Ru3(CO)12", "note": "None up to 923 K in rev-vdW-DF2, r²SCAN+rVV10, optB88-vdW and RPBE. Any metal from the precursor by itself grows at this compound face's rates, though it would soon cover the face, so such growth may be false. The precursor's carbon has no sink in the model's main runs, so any that stays shuts the face, and limits the growth by assumption. A lack of deposition by the precursor alone, or a window's upper end, is therefore no sign that it's stable. In the other limit, if its carbon can also become graphite with no barrier, which may be too easy, the precursor alone first goes on depositing at 100 °C in rev-vdW-DF2. Only bare C atoms and chains become graphite, so any other fragments can jam the face, and delay that by over 100 K."}, {"member": "RuCp2", "note": "None up to 923 K in RPBE. Perhaps lower in rev-vdW-DF2, r²SCAN+rVV10 and optB88-vdW. Any metal from the precursor by itself grows at this compound face's rates, though it would soon cover the face, so such growth may be false. The precursor's carbon has no sink in the model's main runs, so any that stays shuts the face, and limits the growth by assumption. A lack of deposition by the precursor alone, or a window's upper end, is therefore no sign that it's stable. In the other limit, if its carbon can also become graphite with no barrier, which may be too easy, the precursor alone first goes on depositing at 350 °C in rev-vdW-DF2. Only bare C atoms and chains become graphite, so any other fragments can jam the face, and delay that by over 100 K.", "rev-vdW-DF2": 323.0, "r²SCAN+rVV10": 323.0, "optB88-vdW": 323.0}, {"member": "[RuCl2(CO)3]2", "note": "None up to 923 K in rev-vdW-DF2, r²SCAN+rVV10, optB88-vdW and RPBE. Any metal from the precursor by itself grows at this compound face's rates, though it would soon cover the face, so such growth may be false. The precursor's carbon has no sink in the model's main runs, so any that stays shuts the face, and limits the growth by assumption. A lack of deposition by the precursor alone, or a window's upper end, is therefore no sign that it's stable. In the other limit, if its carbon can also become graphite with no barrier, which may be too easy, the precursor alone first goes on depositing at 300 °C in rev-vdW-DF2. Only bare C atoms and chains become graphite, so any other fragments can jam the face, and delay that by over 100 K. RuCl3 (which is assumed to be as volatile as RuI3) leaves as fast as its vapour pressure in the model allows at 400 to 525 °C in rev-vdW-DF2; 350 to 550 °C in r²SCAN+rVV10; 425 to 550 °C in optB88-vdW. That rate is an upper bound, and the pressure can be several powers of ten off, so any etching, onset or end of growth there is unsure."}]}, {"quantity": "the lowest temperature at which the precursor by itself goes on depositing if its carbon can also become graphite with no barrier, in K", "methods_and_checks": ["Our own mean-field simulations of thermal ALD on one face of the film, every 25 °C from 50 to 650 °C, with rate constants from plane-wave DFT: rev-vdW-DF2's structures and vibrations, and each functional's single points. Doses are 10 Pa of the precursor for 2 s and 100 Pa of each co-reactant for 10 s. optB88-vdW is close kin to rev-vdW-DF2, and RPBE has no dispersion, which can give a molecule a false barrier to landing. The model has only the film's own surface and buries free carbon only where a quantity says so, so it can miss the decomposition that ends a real window. It assumes that by-products never return, so that an uphill cycle can run, that a dose of Si or B limits itself, and that just one layer of a compound film can react in a cycle, and mixes freely. It also assumes that H and a co-reactant's own species don't crowd the precursor's, though in DFT's layers they do. Many windows rest on that, so a note gives rev-vdW-DF2's value with shared crowding where it differs. Each cycle has its own list of steps, whose choice can change a carbon-bearing precursor's growth hundreds of times, and decide whether there is any. A full layer can jam, since a step's products need their whole size in it, which can give a false lack of growth. Growth can be very sensitive to those sizes: making one residue 7% smaller cut one cycle's a hundredfold, and giving fragments that differ only in H their own sizes, in place of one, moved some onsets by over 200 K, in several functionals alike. Growth counts as the film's where it's near its composition, the precursor doesn't go on depositing with its residues, and no one foreign solid stays favoured, with over one atom a nm² of its foreign elements on the face, through all the doses (in unlimited growth, the precursor's) of the last cycle, or of most of the last ones where they swing. One usually is after some dose, so a real film may be impure. Growth doesn't count as self-limited where a longer dose of the precursor, or of a co-reactant with Al or Zn, was found to raise the deposit steeply, to several layers. All four functionals put every checked deposition from a halide, a carbonyl or RuO4 too far uphill, by about half of its enthalpy's mean size, so a lack of growth, or etching, may be false even where they agree. This model missed our pass mark against published processes (70% of each outcome right, and temperatures within 50 K, better than guessing their median and 75% in order). So did an earlier version, whose cases guided its changes. It ran at its own doses, on flat faces, and is fitted to no case, but wasn't built blind to any. Growth counted, self-limited or not, at any temperature that the paper tried, unless one foreign solid stayed favoured. The figures are rev-vdW-DF2's. Its new cases are too few for a pass. Of 6 processes that grew the metal, it grew it in 3, but all of those are just old cases with one more dose. In 6 that grew an oxide or a nitride, it grew no metal, but nothing else either. For 7 precursors, its temperatures of decomposition were a mean 219 K from the published ones (42% of the absolute temperature; +162 K with its sign), or 120 K (23%; +40 K) if their carbon can become graphite, against 85 K for guessing their median. Many of the published ones are only upper bounds, and one is disputed. On the old cases, which are no test of the changes, it grew the metal in 19 of the 24 that did (RPBE in 4, and rev-vdW-DF2 in 2 if every adsorbate crowds every other), and wrongly in 3 of the 11 that didn't. It was off by 78 K (16%; +58 K) in 18 lowest reported temperatures of growth, against 47 K for guessing, and by 267 K (50%; +255 K) in 8 of decomposition, or 126 K (24%; +37 K) with graphite, against 86 K. Temperatures outside 50 to 650 °C count as those ends, and without graphite 9 of the 15 precursors didn't decompose below 650 °C. Most of the processes that grew the metal burn the ligands of Ru, Rh or Ir, and none confirms the model's growth from a chloride, or of a silicide or an aluminide. The model also missed our pass mark on published processes for Co, Cu, Ni, Pt, W and four nitrides, with no silicide or aluminide among them. They were listed beforehand, but the model was then changed after runs on closely related cycles, and a few weren't calculated. In rev-vdW-DF2 it grew the metal in 13 of 15 that did (7 if every adsorbate crowds every other, and 4 in RPBE), though two of those were only a Cu precursor's own decomposition. The count stayed at 13 until more of nitrogen's steps were added, which made it 14, but that came after these results had been seen, so the gain is no test. It grew the metal in just 2 of 12 more that had been set aside as poorer tests. It grew a conducting nitride in 2 of 10 that did, and only from 450 °C. Of 28 that gave an oxide, another nitride or nothing, it wrongly grew the conductor in 11 (4 with that crowding), and nothing in 14. With O₂ or O₃ as the only co-reactant, all 12 processes of Co, Cu, Ni and W really gave oxides, but it gave the metal in 7. It was off by a mean 122 K (23% of the absolute temperature; +89 K with its sign) in 11 lowest reported temperatures of growth, most of all on the nitrides, against 79 K for guessing their median. In 11 temperatures of decomposition, many only bounds and none on Cu or Ni, it was off by 264 K (51%; +264 K), or 135 K (26%; +84 K) with graphite, against 66 K. Those figures count as 650 °C the 2 that didn't grow below that, and the 7 that didn't decompose (1 with graphite)."], "members": [{"member": "Ru(C6H6)(chd)", "note": "No temperature can be given in RPBE. Any metal from the precursor by itself grows at this compound face's rates, though it would soon cover the face, so such growth may be false. The precursor's carbon has no sink in the model's main runs, so any that stays shuts the face, and limits the growth by assumption. A lack of deposition by the precursor alone, or a window's upper end, is therefore no sign that it's stable. In the other limit, if its carbon can also become graphite with no barrier, which may be too easy, the precursor alone first goes on depositing at 425 °C in rev-vdW-DF2. Only bare C atoms and chains become graphite, so any other fragments can jam the face, and delay that by over 100 K.", "r²SCAN+rVV10": 723.0, "optB88-vdW": 723.0}, {"member": "Ru(CO)5", "note": "Any metal from the precursor by itself grows at this compound face's rates, though it would soon cover the face, so such growth may be false. The precursor's carbon has no sink in the model's main runs, so any that stays shuts the face, and limits the growth by assumption. A lack of deposition by the precursor alone, or a window's upper end, is therefore no sign that it's stable. In the other limit, if its carbon can also become graphite with no barrier, which may be too easy, the precursor alone first goes on depositing at 100 °C in rev-vdW-DF2. Only bare C atoms and chains become graphite, so any other fragments can jam the face, and delay that by over 100 K.", "rev-vdW-DF2": 373.0, "r²SCAN+rVV10": 398.0, "optB88-vdW": 373.0, "RPBE": 348.0}, {"member": "Ru(EtCp)2", "note": "No temperature can be given in RPBE. Any metal from the precursor by itself grows at this compound face's rates, though it would soon cover the face, so such growth may be false. The precursor's carbon has no sink in the model's main runs, so any that stays shuts the face, and limits the growth by assumption. A lack of deposition by the precursor alone, or a window's upper end, is therefore no sign that it's stable. In the other limit, if its carbon can also become graphite with no barrier, which may be too easy, the precursor alone first goes on depositing at 400 °C in rev-vdW-DF2. Only bare C atoms and chains become graphite, so any other fragments can jam the face, and delay that by over 100 K.", "rev-vdW-DF2": 673.0, "optB88-vdW": 648.0}, {"member": "Ru(Me-amd)2(CO)2", "note": "No temperature can be given in RPBE. Any metal from the precursor by itself grows at this compound face's rates, though it would soon cover the face, so such growth may be false. The precursor's carbon has no sink in the model's main runs, so any that stays shuts the face, and limits the growth by assumption. A lack of deposition by the precursor alone, or a window's upper end, is therefore no sign that it's stable. In the other limit, if its carbon can also become graphite with no barrier, which may be too easy, the precursor alone first goes on depositing at 425 °C in rev-vdW-DF2. Only bare C atoms and chains become graphite, so any other fragments can jam the face, and delay that by over 100 K. Near or below the simulated amounts of NH* and N*, DFT's layers rebuild the face or react, so their saturation is unsure, and a real face may go on reacting.", "r²SCAN+rVV10": 748.0}, {"member": "Ru(acac)2(CO)2", "note": "No temperature can be given in rev-vdW-DF2, r²SCAN+rVV10, optB88-vdW and RPBE. The precursor's carbon has no sink in the model's main runs, so any that stays shuts the face, and limits the growth by assumption. A lack of deposition by the precursor alone, or a window's upper end, is therefore no sign that it's stable. In the other limit, if its carbon can also become graphite with no barrier, which may be too easy, the precursor alone still stops up to 650 °C in rev-vdW-DF2. Other residues, or fragments that don't reach bare C, can still shut the face, so that is no sign of stability either. Near or below the simulated amounts of O*, DFT's layers rebuild the face or react, so their saturation is unsure, and a real face may go on reacting."}, {"member": "Ru(acac)3", "note": "No temperature can be given in rev-vdW-DF2, r²SCAN+rVV10, optB88-vdW and RPBE. The precursor's carbon has no sink in the model's main runs, so any that stays shuts the face, and limits the growth by assumption. A lack of deposition by the precursor alone, or a window's upper end, is therefore no sign that it's stable. In the other limit, if its carbon can also become graphite with no barrier, which may be too easy, the precursor alone still stops up to 650 °C in rev-vdW-DF2. Other residues, or fragments that don't reach bare C, can still shut the face, so that is no sign of stability either. Near or below the simulated amounts of O*, DFT's layers rebuild the face or react, so their saturation is unsure, and a real face may go on reacting."}, {"member": "Ru(chd)(CO)3", "note": "No temperature can be given in RPBE. Any metal from the precursor by itself grows at this compound face's rates, though it would soon cover the face, so such growth may be false. The precursor's carbon has no sink in the model's main runs, so any that stays shuts the face, and limits the growth by assumption. A lack of deposition by the precursor alone, or a window's upper end, is therefore no sign that it's stable. In the other limit, if its carbon can also become graphite with no barrier, which may be too easy, the precursor alone first goes on depositing at 400 °C in rev-vdW-DF2. Only bare C atoms and chains become graphite, so any other fragments can jam the face, and delay that by over 100 K.", "rev-vdW-DF2": 673.0, "optB88-vdW": 623.0}, {"member": "Ru(dmbd)(CO)3", "note": "No temperature can be given in RPBE. Any metal from the precursor by itself grows at this compound face's rates, though it would soon cover the face, so such growth may be false. The precursor's carbon has no sink in the model's main runs, so any that stays shuts the face, and limits the growth by assumption. A lack of deposition by the precursor alone, or a window's upper end, is therefore no sign that it's stable. In the other limit, if its carbon can also become graphite with no barrier, which may be too easy, the precursor alone first goes on depositing at 375 °C in rev-vdW-DF2. Only bare C atoms and chains become graphite, so any other fragments can jam the face, and delay that by over 100 K.", "rev-vdW-DF2": 648.0, "r²SCAN+rVV10": 648.0, "optB88-vdW": 648.0}, {"member": "Ru(tmm)(CO)3", "note": "No temperature can be given in RPBE. The precursor's carbon has no sink in the model's main runs, so any that stays shuts the face, and limits the growth by assumption. A lack of deposition by the precursor alone, or a window's upper end, is therefore no sign that it's stable. Only bare C atoms and chains become graphite, so any other fragments can jam the face, and delay that by over 100 K."}, {"member": "Ru3(CO)12", "note": "Any metal from the precursor by itself grows at this compound face's rates, though it would soon cover the face, so such growth may be false. The precursor's carbon has no sink in the model's main runs, so any that stays shuts the face, and limits the growth by assumption. A lack of deposition by the precursor alone, or a window's upper end, is therefore no sign that it's stable. In the other limit, if its carbon can also become graphite with no barrier, which may be too easy, the precursor alone first goes on depositing at 100 °C in rev-vdW-DF2. Only bare C atoms and chains become graphite, so any other fragments can jam the face, and delay that by over 100 K.", "rev-vdW-DF2": 373.0, "r²SCAN+rVV10": 398.0, "optB88-vdW": 373.0, "RPBE": 348.0}, {"member": "RuCp2", "note": "No temperature can be given in RPBE. Any metal from the precursor by itself grows at this compound face's rates, though it would soon cover the face, so such growth may be false. The precursor's carbon has no sink in the model's main runs, so any that stays shuts the face, and limits the growth by assumption. A lack of deposition by the precursor alone, or a window's upper end, is therefore no sign that it's stable. In the other limit, if its carbon can also become graphite with no barrier, which may be too easy, the precursor alone first goes on depositing at 350 °C in rev-vdW-DF2. Only bare C atoms and chains become graphite, so any other fragments can jam the face, and delay that by over 100 K.", "rev-vdW-DF2": 623.0, "r²SCAN+rVV10": 648.0, "optB88-vdW": 623.0}, {"member": "[RuCl2(CO)3]2", "note": "Any metal from the precursor by itself grows at this compound face's rates, though it would soon cover the face, so such growth may be false. The precursor's carbon has no sink in the model's main runs, so any that stays shuts the face, and limits the growth by assumption. A lack of deposition by the precursor alone, or a window's upper end, is therefore no sign that it's stable. In the other limit, if its carbon can also become graphite with no barrier, which may be too easy, the precursor alone first goes on depositing at 300 °C in rev-vdW-DF2. Only bare C atoms and chains become graphite, so any other fragments can jam the face, and delay that by over 100 K. RuCl3 (which is assumed to be as volatile as RuI3) leaves as fast as its vapour pressure in the model allows at 400 to 525 °C in rev-vdW-DF2; 350 to 550 °C in r²SCAN+rVV10; 425 to 550 °C in optB88-vdW. That rate is an upper bound, and the pressure can be several powers of ten off, so any etching, onset or end of growth there is unsure.", "rev-vdW-DF2": 573.0, "r²SCAN+rVV10": 573.0, "optB88-vdW": 573.0, "RPBE": 523.0}]}, {"quantity": "the width of the film's window of self-limited growth up to 400 °C, in K (25 for each temperature in it)"}]}